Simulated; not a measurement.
{"title": "Diffusion of Zr through NbO-type WN, as an interstitial", "series": ["Guests in NbO-type WN, between the sites", "Zr in conducting nitrides, between the sites"], "method": "Plane-wave PAW DFT in our DFT code, in a neutral periodic cell of the ideal crystal, of fixed size, at 0 K, with no zero-point energy or spin–orbit coupling. The learned potentials PET-MAD-S 1.6 and PET-OMat-S 1.0 proposed starting structures, and give none of the values. r²SCAN relaxed them with quicker settings: a 2×2×2 k-mesh, a smearing of 0.2 eV, coarser grids, larger cores for a host's late metals, and plane waves that fade out around 390 eV. r²SCAN's energies are single points at those structures, on a 6×6×6 mesh (interpolated from a coarser one) with that cutoff at 510 eV and a search for lower electronic and magnetic states, and are extrapolated from a smearing of 0.1 eV to none. PBEsol, RPBE and optB86b-vdW gave single points on the coarse mesh, with spin only where r²SCAN has moments and with those structures stretched to each one's own lattice, and take r²SCAN's correction for the mesh.", "search": "As the barrier was high, each potential led a search of its own. In the one that is kept, the potential found 34 forms and tried 118 paths between them. Over both, r²SCAN made 52 relaxations, screened the saddles that could matter by single points, and made 33 climbing-image elastic bands, from bent starts. No saddle's vibrations were calculated. The search lets the guest push out a host atom that stays near, but adds no other defect to the ideal crystal. This is diffusion through the perfect lattice, while in a real film grain boundaries are often much faster.", "definitions": "The migration barrier is the highest saddle of the lowest path found on which the guest can travel without end, over the defect's lowest form. The highest saddle over the guest's own element is the solution energy plus the barrier. The guest comes from hexagonal close-packed Zr. A relaxation volume is by how much the defect would swell a free crystal, and directions are on the conventional cell's three axes.", "known_errors": "Interstitials' barriers in compounds haven't been checked against measurements. In tests, a final mesh 1.6 times as dense moved 9 barriers by 0.01 eV on average (0.4% of their size, and 0.03 eV at most), and 21 vacancies' formation energies by 0.03 eV on average (1.4% of their size, and 0.13 eV at most). Cells of twice the size moved 14 barriers by 0.09 eV on average (3.0% of their size, and 0.39 eV at most), and 12 vacancies' formation energies by 0.07 eV on average (2.3% of their size, and 0.29 eV at most). VASP in our DFT code's place moved 7 barriers by 0.01 eV on average (0.3% of their size, and 0.02 eV at most), and 4 vacancies' formation energies by 0.01 eV on average (0.3% of their size, and 0.02 eV at most). The search can miss a lower path or form. Of 53 routes that a test searched again, twice as hard and with other potentials, 4 ended with a saddle or a resting form over 0.1 eV lower, and 2 with one that much higher, by up to 23% of the barrier. ", "host": {"name": "NbO-type WN", "structure": "NbO type, which is rock salt with ordered vacancies on a quarter of both sites", "space_group": "Pm-3m (221)", "r²SCAN lattice constants, Å": [4.101, 4.101, 4.101], "r²SCAN bulk modulus, GPa": 371, "supercell": "96 sites, at least 11.6 Å from their images", "formation energy, eV per atom": {"r²SCAN": -0.48, "PBEsol": -0.55, "RPBE": -0.24, "optB86b-vdW": -0.54}, "r²SCAN mean Bader charges, e": {"W": 1.51, "N": -1.51}, "r²SCAN chemical potentials, in eV from the pure elements'": {"W-rich": {"W": 0.0, "N": -0.96}, "N-rich": {"W": -0.96, "N": 0.0}}}, "values": {"migration barrier, eV": {"r²SCAN": 6.35, "PBEsol": 6.56, "RPBE": 6.14, "optB86b-vdW": 6.32}, "solution energy, eV": {"r²SCAN": -1.02, "PBEsol": -1.61, "RPBE": -0.98, "optB86b-vdW": -1.5}, "highest saddle over the guest's own element, eV": {"r²SCAN": 5.33, "PBEsol": 4.95, "RPBE": 5.16, "optB86b-vdW": 4.82}, "directions": "That barrier is for travel in all three dimensions.", "agreement": "r²SCAN, PBEsol, RPBE and optB86b-vdW put the migration barrier from 6.14 to 6.56 eV, a spread of 7% of r²SCAN's value."}, "rates": {"about": "Each is log₁₀ of a rate in s⁻¹, as ν exp(−E/kT) with that functional's energy. ν is 4 THz, the frequency in a sine-shaped well of the limiting hop's r²SCAN height, length and mass. That leaves out the entropy and the number of equivalent hops, which can add two or more decades, and an error of 0.1 eV is 0.75 decades at 400 °C.", "one interstitial's passages over the highest saddle": {"100 °C": {"r²SCAN": -73.1, "PBEsol": -76.0, "RPBE": -70.3, "optB86b-vdW": -72.7}, "400 °C": {"r²SCAN": -34.9, "PBEsol": -36.5, "RPBE": -33.4, "optB86b-vdW": -34.7}, "800 °C": {"r²SCAN": -17.2, "PBEsol": -18.2, "RPBE": -16.2, "optB86b-vdW": -17.1}}}, "the lowest form, in r²SCAN": {"form": "The guest lies off the sites, 2.05 Å from the nearest.", "guest's nearest atoms' distances, Å": {"N": [2.17, 2.17, 2.17, 2.17, 2.17, 2.17]}, "guest's Bader charge, e": 1.98, "guest's Bader volume, Å³": 9.4, "guest's moment, μB": 0.0, "relaxation volume, Å³": 11.2, "atoms around the guest (x y z from it, Å)": "N -2.17 0.00 0.00; N 0.00 2.17 0.00; N 2.17 0.00 0.00; N 0.00 -2.17 0.00; N 0.00 0.00 2.17; N 0.00 0.00 -2.17; W 0.00 2.11 2.11; W -2.11 0.00 -2.11; W 2.11 0.00 -2.11; W 0.00 -2.11 2.11; W 0.00 -2.11 -2.11; W -2.11 0.00 2.11; W 2.11 0.00 2.11; W 0.00 2.11 -2.11; W -2.11 2.11 0.00; W 2.11 2.11 0.00; W -2.11 -2.11 0.00; W 2.11 -2.11 0.00"}, "the highest saddle, in r²SCAN": {"on a hop in which": "an atom of W moves 2.62 Å", "guest's nearest atoms' distances, Å": {"N": [2.15, 2.17, 2.17, 2.18, 2.19]}, "guest's Bader charge, e": 1.85, "guest's Bader volume, Å³": 10.0, "guest's moment, μB": 0.02, "relaxation volume, Å³": 17.1, "atoms around the guest (x y z from it, Å)": "N 0.14 -0.02 -2.14; N 0.11 -0.01 2.17; N 0.12 2.17 0.01; N 2.18 -0.01 0.00; N 0.13 -2.19 0.00; W -2.60 -0.13 -1.09; W 0.06 2.01 -2.09; W -2.02 -0.01 2.11; W 0.24 -2.03 -2.11; W -1.92 -2.22 0.24; W -2.00 2.19 0.06; W 0.07 2.10 2.10; W 0.07 -2.13 2.10; W 2.20 2.09 0.02; W 2.19 -2.11 0.00; W 2.19 0.00 2.12; W 2.23 -0.03 -2.13; N -1.96 -1.93 -2.00"}, "path": {"about": "Energies here are r²SCAN's with the quicker settings, over form A, which is the lowest with the final ones. These hops can be repeated without end, and each round advances the guest by 4.74 Å along [1 -1 -1] on average.", "forms": {"A": {"energy, eV": 0.0, "form": "The guest lies off the sites, 2.05 Å from the nearest."}, "B": {"energy, eV": 2.34, "form": "The guest lies off the sites, 1.83 Å from the nearest. Empty or shared site: N (1.8 Å from the guest). An atom of N (3.5 Å from the guest) lies off the sites, 2.19 Å from an atom of W."}, "C": {"energy, eV": 3.27, "form": "The guest lies off the sites, 1.82 Å from the nearest. Empty or shared sites: N (1.8 Å from the guest), W (2.7 Å from the guest). An atom of N (3.4 Å from the guest) lies off the sites, 2.08 Å from an atom of W. An atom of W (3.5 Å from the guest) lies off the sites, 2.08 Å from an atom of N."}, "D": {"energy, eV": 1.65, "form": "The guest is on a site of W, 0.11 Å from its centre. Empty or shared site: N (2.1 Å from the guest). An atom of N (2.2 Å from the guest) lies off the sites, 2.13 Å from an atom of W. An atom of W (2.8 Å from the guest) lies off the sites, 2.09 Å from an atom of N."}, "E": {"energy, eV": 4.72, "form": "The guest is on a site of W, 0.38 Å from its centre. Empty or shared site: N (2.3 Å from the guest). An atom of N (1.9 Å from the guest) lies off the sites, 1.84 Å from an atom of W. An atom of W (2.9 Å from the guest) lies off the sites, 1.99 Å from an atom of N."}, "F": {"energy, eV": 0.9, "form": "The guest is on a site of W, 0.03 Å from its centre. An atom of W (3.1 Å from the guest) lies off the sites, 2.12 Å from an atom of N."}}, "hops": [{"from": "A", "to": "B", "in which": "an atom of N moves 2.93 Å", "top, eV": 3.92}, {"from": "B", "to": "C", "in which": "an atom of W moves 2.62 Å", "top, eV": 6.5}, {"from": "C", "to": "D", "in which": "the guest moves 2.64 Å", "top, eV": 5.57}, {"from": "D", "to": "E", "in which": "an atom of N moves 1.48 Å", "top, eV": 4.83}, {"from": "E", "to": "F", "in which": "an atom of N moves 1.68 Å", "top, eV": 5.02}, {"from": "F", "to": "E", "in which": "an atom of N moves 1.68 Å", "top, eV": 5.02}, {"from": "E", "to": "D", "in which": "an atom of N moves 1.48 Å", "top, eV": 4.83}, {"from": "D", "to": "C", "in which": "the guest moves 2.64 Å", "top, eV": 5.57}, {"from": "C", "to": "B", "in which": "an atom of W moves 2.62 Å", "top, eV": 6.5}, {"from": "B", "to": "A", "in which": "an atom of N moves 2.93 Å", "top, eV": 3.92}]}, "run_times": ["r²SCAN relaxation of the perfect supercell, in our DFT code (96 atoms): 46 s on 16 vCPUs (AMD EPYC).", "r²SCAN single points at the full cutoff, on the fine mesh with a search for lower electronic states, and on the coarse mesh, in our DFT code (96 atoms): 579 s on 16 vCPUs (AMD EPYC).", "single points in PBEsol, RPBE, optB86b-vdW, in our DFT code (96 atoms): 85 s on 8 vCPUs (AMD EPYC).", "relaxations of a reference crystal or molecule in each functional, in our DFT code, 8 runs (1 to 6 atoms): 7 to 15 s each on 8 vCPUs (AMD EPYC).", "a search for forms and paths with the learned potential PET-OMat-S 1.0, which only proposes structures, 2 runs (97 atoms): 1,244 to 1,281 s each on 8 vCPUs (AMD EPYC, Intel Xeon).", "a stretch of the search for the lowest path, which is many r²SCAN relaxations and elastic bands, in our DFT code, 2 runs (97 atoms): 218 to 406 s each on one H100.", "a search for forms and paths with the learned potential PET-MAD-S 1.6, which only proposes structures (97 atoms): 4,470 s on 8 vCPUs (AMD EPYC).", "r²SCAN single points at the full cutoff, on the fine mesh with a search for lower electronic states, and on the coarse mesh, in our DFT code, 2 runs (97 atoms): 47 to 58 s each on one H100.", "single points in PBEsol, RPBE, optB86b-vdW, in our DFT code (97 atoms): 29 s on one H100."]}